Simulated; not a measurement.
{"subject": "Diffusion of Si along the Σ19 (116)[1-10] symmetric tilt boundary of W (bcc)", "series": ["Solutes and the host's own atoms diffusing along the Σ19 (116)[1-10] symmetric tilt boundary of W (bcc), in which the moving element changes", "Diffusion of Si along grain boundaries of W (bcc), in which the boundary changes", "Diffusion of Si along the Σ19 (116)[1-10] symmetric tilt boundary of metals, in which the host changes"], "method": "Plane-wave PAW r²SCAN, at a cutoff of 330 eV, with no spin–orbit coupling, zero-point energy, tunnelling or entropy. The periodic cell has 100 sites and one defect, 8.2 Å from its images. Its size is fixed, as are the atoms at its second boundary, 13.2 Å away. The perfect crystal's cell has 128 sites, and meshes that are about as dense. A learned potential proposed the defect's forms and the hops between them, some of several atoms at once, within about 4.5 Å of the boundary. An optimiser of ours then relaxed on r²SCAN's forces the forms that might be lowest, and the forms and saddles of the lowest routes, aiming at 0.03 eV/Å, on 6 k-points and with a Gaussian smearing of 0.25 eV. Those runs had no spin. It passed by those of the host's hops that the potential, corrected by the case's DFT results, put about 0.3 eV or more under their route's top. Hops in which atoms pass from site to site in a ring round the cell were left out. Each relaxed hop was traced from end to end, in steps that move no atom by more than about 1 Å, so a short one may have no points but its ends and its top. No frequencies were calculated. Each energy is a single point on 33 k-points, with a search for lower electronic states, extrapolated from a smearing of 0.15 eV. There the program solves a few k-points and interpolates to the rest, and the search's trials take a coarser mesh. The other methods are such single points on r²SCAN's deciding structures, on 33 k-points, scaled to their own volume of W: PBEsol (330 eV, lengths × 0.9952) and RPBE (330 eV, lengths × 1.0091). Lengths, charges and moments are r²SCAN's. A route is a chain of hops that carries Si on without end, at least partly along the named direction, and its migration barrier is its highest point over that defect's lowest form. A guest and its vacancy or extra atom travel together, within about half the cell's width, so routes on which they part are left out. Each activation energy counts from the lowest state in its own cell, so where the boundary binds the mover it can have a higher one than the crystal and still carry more. An activation energy adds the cost of forming that defect from the lowest state of Si in the same cell, with the host's atoms taken from or given to the perfect crystal.", "known_errors": "In random cases without a gap, a second search, twice as hard and on another potential, changed the easiest direction's value by 0.03 eV on average (2% of the mean value), and by over 0.1 eV in 4 of 32, and the other direction's by 0.02 eV on average (1% of the mean value), and by over 0.1 eV in 3 of 32. In tests, mostly of metals' grain boundaries, a new search in a cell of about twice the area changed the easiest direction's value by 0.15 eV on average (8% of the mean value), and by over 0.1 eV in 7 of 12, and the other direction's by 0.13 eV on average (6% of the mean value), and by over 0.1 eV in 3 of 11. One ordered boundary or interface at 0 K isn't a real one, which is more disordered and has many routes.", "lab_check": "This sort missed its lab check, of activation energies in metals. Differences between guests in one metal were off by 0.41 eV, or 148% of their measured size. Differences between metals' self-diffusion were off by 0.50 eV, or 54% of their measured size. Most guests' measurements are of the triple product, which includes segregation, and were compared with the route's top over the guest in the perfect crystal. The median of three of our higher-energy boundaries stood for a polycrystal. Each was taken in its easiest direction, though a real polycrystal needs the harder ones too.", "clean_boundary": {"method": "r²SCAN", "crystal": "bcc", "sigma": 19, "disorientation_deg": 26.53, "energy_J_m2": 2.741, "excess_volume_A": 0.34, "work_of_separation_J_m2": 5.56, "roomiest_hole_radius_A": 2.26, "roomiest_hole_radius_in_the_bulk_A": 1.77, "repeat_in_coincidence_cells": 1, "found_by": "A search of 2,143 trials on interatomic potentials, ranked by the learned PET-MAD, varied the grains' slide, the boundary's number of atoms and its repeat, at the crystal's composition. r²SCAN relaxed the lowest candidates, and this is the lowest of those that ended soundly, or the simplest that ties with it."}, "doubts": ["Some of these results are doubtful; see the notes after them."], "in_the_perfect_crystal": [{"defect": "Si on a site", "searched": {"PET-MAD": {"starts": 5, "forms": 1}, "r²SCAN": {"forms": 1}}, "forms": [{"form": "A", "Si": {"neighbours_A": {"W": [2.75, 2.75, 2.75, 2.75, 2.75, 2.75, 2.75, 2.75, 3.14, 3.14, 3.14, 3.14, 3.14, 3.14]}, "next_atom_beyond_those_A": 4.48, "Voronoi_volume_A3": 15.9, "from_the_nearest_W_site_A": 0.0, "Bader_charge_e": -0.4}, "over_the_lowest_form_eV": {"r²SCAN": 0.0}}], "lowest_form_over_the_lowest_state_of_Si_here_eV": {"r²SCAN": 0.0, "PBEsol": 0.0, "RPBE": 0.0}}, {"defect": "Si in place of W, with one W vacancy", "searched": {"PET-MAD": {"starts": 25, "forms": 5, "paths": 8}, "r²SCAN": {"forms": 2, "paths": 2}}, "forms": [{"form": "A", "Si": {"neighbours_A": {"W": [2.7, 2.7, 2.7, 2.8, 2.8, 2.8, 2.91, 3.01, 3.01, 3.01, 3.26, 3.26, 3.26]}, "next_atom_beyond_those_A": 4.3, "Voronoi_volume_A3": 17.7, "from_the_nearest_W_site_A": 0.19, "Bader_charge_e": -0.38}, "emptiest_W_site_before_it_was_emptied": {"neighbours_A": {"W": [2.74, 2.74, 2.74, 2.74, 2.74, 2.74, 2.74, 2.74, 3.17, 3.17, 3.17, 3.17, 3.17, 3.17]}, "next_atom_beyond_those_A": 4.48, "Voronoi_volume_A3": 15.9}, "nearest_atom_to_that_site_now_A": 2.56, "Si_to_that_A": 2.56, "over_the_lowest_form_eV": {"r²SCAN": 0.0}}, {"form": "B", "Si": {"neighbours_A": {"W": [2.72, 2.72, 2.72, 2.72, 2.77, 2.77, 2.77, 2.77, 3.13, 3.13, 3.13, 3.13, 3.18]}, "next_atom_beyond_those_A": 4.43, "Voronoi_volume_A3": 16.1, "from_the_nearest_W_site_A": 0.04, "Bader_charge_e": -0.48}, "emptiest_W_site_before_it_was_emptied": {"neighbours_A": {"W": [2.74, 2.74, 2.74, 2.74, 2.74, 2.74, 2.74, 2.74, 3.17, 3.17, 3.17, 3.17, 3.17, 3.17]}, "next_atom_beyond_those_A": 4.48, "Voronoi_volume_A3": 15.9}, "nearest_atom_to_that_site_now_A": 2.71, "Si_to_that_A": 3.13, "over_the_lowest_form_eV": {"r²SCAN": 0.31}}], "lowest_form_over_the_lowest_state_of_Si_here_eV": {"r²SCAN": 3.23, "PBEsol": 3.13, "RPBE": 2.9}, "main_hops": [{"hop": 1, "between_forms": ["A", "A"], "atoms_that_move_A": [["Si", 2.37]], "Si_at_the_top": {"neighbours_A": {"W": [2.62, 2.62, 2.62, 2.62, 2.62, 2.62]}, "next_atom_beyond_those_A": 3.43, "Voronoi_volume_A3": 19.1, "Bader_charge_e": -0.27}, "top_over_its_two_ends_eV": {"r²SCAN": [0.36, 0.36]}, "top_over_the_lowest_form_eV": {"r²SCAN": 0.36}}, {"hop": 2, "between_forms": ["A", "B"], "atoms_that_move_A": [["W", 2.68]], "W_at_the_top": {"neighbours_A": {"W": [2.64, 2.64, 2.7, 2.72, 2.72], "Si": [2.65]}, "next_atom_beyond_those_A": 3.22, "Voronoi_volume_A3": 19.4, "Bader_charge_e": 0.14}, "top_over_its_two_ends_eV": {"r²SCAN": [2.02, 1.71]}, "top_over_the_lowest_form_eV": {"r²SCAN": 2.02}}], "lowest_route_in_any_direction": {"hops_in_a_repeat": 5, "repeat_A": 2.74, "highest_hop": 2, "migration_barrier_eV": {"r²SCAN": 2.02, "PBEsol": 1.84, "RPBE": 1.79}}}, {"defect": "Si as an interstitial, or on a site beside an interstitial W atom", "not_calculated": "The learned potential put this defect's forms, and any routes that it found, over 1 eV above another's."}], "at_the_boundary": [{"defect": "Si on a site", "searched": {"PET-MAD": {"starts": 33, "forms": 17}, "r²SCAN": {"forms": 1}}, "forms": [{"form": "A", "Si": {"height_A": 0.49, "neighbours_A": {"W": [2.54, 2.56, 2.58, 2.61, 2.61, 2.63, 2.63, 2.79, 2.79, 3.12, 3.12]}, "next_atom_beyond_those_A": 4.19, "Voronoi_volume_A3": 14.2, "from_the_nearest_W_site_A": 0.05, "Bader_charge_e": -0.61}, "over_the_lowest_form_eV": {"r²SCAN": 0.0}}], "lowest_form_over_the_lowest_state_of_Si_here_eV": {"r²SCAN": 0.0, "PBEsol": 0.0, "RPBE": 0.0}}, {"defect": "Si in place of W, with one W vacancy", "searched": {"PET-MAD": {"starts": 292, "forms": 298, "paths": 629}, "r²SCAN": {"forms": 28, "paths": 17, "further_tops_looked_at": 15}}, "forms": [{"form": "A", "Si": {"height_A": 0.51, "neighbours_A": {"W": [2.53, 2.55, 2.6, 2.61, 2.61, 2.62, 2.62, 2.71, 2.72, 3.1, 3.1]}, "next_atom_beyond_those_A": 4.11, "Voronoi_volume_A3": 13.9, "from_the_nearest_W_site_A": 0.06, "Bader_charge_e": -0.54}, "emptiest_W_site_before_it_was_emptied": {"height_A": 0.45, "neighbours_A": {"W": [2.58, 2.58, 2.64, 2.64, 2.65, 2.66, 2.66, 2.84, 2.94, 3.14, 3.14]}, "next_atom_beyond_those_A": 4.19, "Voronoi_volume_A3": 15.0}, "nearest_atom_to_that_site_now_A": 2.4, "Si_to_that_A": 4.48, "over_the_lowest_form_eV": {"r²SCAN": 0.0}}, {"form": "B", "Si": {"height_A": 0.5, "neighbours_A": {"W": [2.54, 2.54, 2.61, 2.61, 2.61, 2.62, 2.62, 2.71, 2.72, 3.1, 3.1]}, "next_atom_beyond_those_A": 4.12, "Voronoi_volume_A3": 14.0, "from_the_nearest_W_site_A": 0.05, "Bader_charge_e": -0.54}, "emptiest_W_site_before_it_was_emptied": {"height_A": 0.45, "neighbours_A": {"W": [2.58, 2.58, 2.64, 2.64, 2.65, 2.66, 2.66, 2.84, 2.94, 3.14, 3.14]}, "next_atom_beyond_those_A": 4.19, "Voronoi_volume_A3": 15.0}, "nearest_atom_to_that_site_now_A": 2.42, "Si_to_that_A": 4.48, "over_the_lowest_form_eV": {"r²SCAN": 0.02}}, {"form": "C", "Si": {"height_A": 0.41, "neighbours_A": {"W": [2.51, 2.53, 2.56, 2.57, 2.58, 2.63, 2.72, 2.8, 3.03, 3.16]}, "next_atom_beyond_those_A": 3.83, "Voronoi_volume_A3": 15.2, "from_the_nearest_W_site_A": 0.07, "Bader_charge_e": -0.6}, "emptiest_W_site_before_it_was_emptied": {"height_A": 0.91, "neighbours_A": {"W": [2.63, 2.64, 2.64, 2.66, 2.67, 2.67, 2.76, 2.84, 3.0, 3.23, 3.23]}, "next_atom_beyond_those_A": 3.75, "Voronoi_volume_A3": 16.1}, "nearest_atom_to_that_site_now_A": 2.38, "Si_to_that_A": 2.58, "over_the_lowest_form_eV": {"r²SCAN": 0.51}}, {"form": "D", "Si": {"height_A": 0.92, "neighbours_A": {"W": [2.51, 2.53, 2.59, 2.59, 2.63, 2.64, 2.77, 2.85, 2.98, 3.23]}, "next_atom_beyond_those_A": 3.75, "Voronoi_volume_A3": 15.7, "from_the_nearest_W_site_A": 0.18, "Bader_charge_e": -0.59}, "emptiest_W_site_before_it_was_emptied": {"height_A": 0.45, "neighbours_A": {"W": [2.58, 2.58, 2.64, 2.64, 2.65, 2.66, 2.66, 2.84, 2.94, 3.14, 3.14]}, "next_atom_beyond_those_A": 4.19, "Voronoi_volume_A3": 15.0}, "nearest_atom_to_that_site_now_A": 2.34, "Si_to_that_A": 2.55, "over_the_lowest_form_eV": {"r²SCAN": 0.61}}, {"form": "E", "Si": {"height_A": 0.6, "neighbours_A": {"W": [2.4, 2.43, 2.43, 2.53, 2.53, 2.62, 2.65, 2.66, 2.98, 2.98]}, "next_atom_beyond_those_A": 4.05, "Voronoi_volume_A3": 13.0, "from_the_nearest_W_site_A": 0.15, "Bader_charge_e": -0.64}, "emptiest_W_site_before_it_was_emptied": {"height_A": 2.31, "neighbours_A": {"W": [2.67, 2.67, 2.67, 2.72, 2.73, 2.73, 2.84, 2.93, 3.09, 3.19, 3.19, 3.21, 3.21]}, "next_atom_beyond_those_A": 3.85, "Voronoi_volume_A3": 16.6}, "nearest_atom_to_that_site_now_A": 1.8, "Si_to_that_A": 2.98, "host_atoms_well_off_their_sites": 3, "over_the_lowest_form_eV": {"r²SCAN": 0.9}}, {"form": "F", "Si": {"height_A": 0.46, "neighbours_A": {"W": [2.56, 2.59, 2.61, 2.61, 2.62, 2.62, 2.65, 2.76, 2.81, 3.08, 3.13]}, "next_atom_beyond_those_A": 4.1, "Voronoi_volume_A3": 14.5, "from_the_nearest_W_site_A": 0.09, "Bader_charge_e": -0.61}, "emptiest_W_site_before_it_was_emptied": {"height_A": 1.66, "neighbours_A": {"W": [2.66, 2.71, 2.76, 2.76, 2.83, 2.84, 3.08, 3.08, 3.19, 3.19, 3.22]}, "next_atom_beyond_those_A": 3.5, "Voronoi_volume_A3": 18.7}, "nearest_atom_to_that_site_now_A": 2.62, "Si_to_that_A": 4.12, "over_the_lowest_form_eV": {"r²SCAN": 1.92}}, {"form": "G", "Si": {"height_A": 0.96, "neighbours_A": {"W": [2.34, 2.39, 2.45, 2.48, 2.5, 2.53, 2.6]}, "next_atom_beyond_those_A": 3.2, "Voronoi_volume_A3": 14.0, "from_the_nearest_W_site_A": 2.0, "Bader_charge_e": -0.55}, "emptiest_W_site_before_it_was_emptied": {"height_A": 0.45, "neighbours_A": {"W": [2.58, 2.58, 2.64, 2.64, 2.65, 2.66, 2.66, 2.84, 2.94, 3.14, 3.14]}, "next_atom_beyond_those_A": 4.19, "Voronoi_volume_A3": 15.0}, "nearest_atom_to_that_site_now_A": 2.32, "Si_to_that_A": 4.79, "host_atoms_well_off_their_sites": 1, "over_the_lowest_form_eV": {"r²SCAN": 2.62}}, {"form": "H", "Si": {"height_A": 0.47, "neighbours_A": {"W": [2.53, 2.56, 2.57, 2.6, 2.61, 2.63, 2.64, 2.77, 2.79, 3.1, 3.11]}, "next_atom_beyond_those_A": 4.13, "Voronoi_volume_A3": 14.1, "from_the_nearest_W_site_A": 0.02, "Bader_charge_e": -0.59}, "emptiest_W_site_before_it_was_emptied": {"height_A": 2.75, "neighbours_A": {"W": [2.63, 2.71, 2.73, 2.74, 2.74, 2.8, 2.8, 2.81, 3.14, 3.14, 3.18, 3.21, 3.21, 3.27]}, "next_atom_beyond_those_A": 4.22, "Voronoi_volume_A3": 16.0}, "nearest_atom_to_that_site_now_A": 2.56, "Si_to_that_A": 4.24, "host_atoms_well_off_their_sites": 1, "over_the_lowest_form_eV": {"r²SCAN": 2.78}}], "lowest_form_over_the_lowest_state_of_Si_here_eV": {"r²SCAN": 0.94, "PBEsol": 0.92, "RPBE": 0.88}, "main_hops": [{"hop": 1, "between_forms": ["C", "D"], "atoms_that_move_A": [["Si", 2.5]], "Si_at_the_top": {"height_A": 0.27, "neighbours_A": {"W": [2.36, 2.37, 2.57, 2.61]}, "next_atom_beyond_those_A": 2.88, "Voronoi_volume_A3": 16.8, "Bader_charge_e": -0.39}, "top_over_its_two_ends_eV": {"r²SCAN": [0.69, 0.58]}, "top_over_the_lowest_form_eV": {"r²SCAN": 1.2}}, {"hop": 2, "between_forms": ["one that isn't listed", "D"], "atoms_that_move_A": [["W", 1.66], ["W", 0.86]], "W_at_the_top": {"height_A": 1.04, "neighbours_A": {"Si": [2.42], "W": [2.58, 2.62, 2.82, 2.86, 2.94, 3.1]}, "next_atom_beyond_those_A": 3.35, "Voronoi_volume_A3": 18.8, "Bader_charge_e": 0.02}, "top_over_the_lowest_form_eV": {"r²SCAN": 1.57}}, {"hop": 3, "between_forms": ["C", "E"], "atoms_that_move_A": [["W", 1.66], ["W", 0.85]], "W_at_the_top": {"height_A": 1.52, "neighbours_A": {"Si": [2.43], "W": [2.6, 2.63, 2.78, 2.89, 2.98, 3.13]}, "next_atom_beyond_those_A": 3.27, "Voronoi_volume_A3": 18.9, "Bader_charge_e": 0.04}, "top_over_its_two_ends_eV": {"r²SCAN": [1.06, 0.68]}, "top_over_the_lowest_form_eV": {"r²SCAN": 1.58}}, {"hop": 4, "between_forms": ["G", "B"], "atoms_that_move_A": [["Si", 2.74], ["W", 2.31], ["W", 0.98]], "Si_at_the_top": {"height_A": 0.58, "neighbours_A": {"W": [2.3, 2.38, 2.42, 2.7, 2.78, 2.78, 2.81, 2.84, 2.95]}, "next_atom_beyond_those_A": 3.29, "Voronoi_volume_A3": 14.9, "Bader_charge_e": -0.15}, "top_over_its_two_ends_eV": {"r²SCAN": [0.85, 3.45]}, "top_over_the_lowest_form_eV": {"r²SCAN": 3.48}}, {"hop": 5, "between_forms": ["H", "F"], "atoms_that_move_A": [["W", 2.56], ["W", 0.94]], "W_at_the_top": {"height_A": 2.25, "neighbours_A": {"W": [2.65, 2.67, 2.7, 2.71, 2.73, 2.75, 2.93, 3.24, 3.27]}, "next_atom_beyond_those_A": 3.63, "Voronoi_volume_A3": 20.3, "Bader_charge_e": 0.09}, "top_over_its_two_ends_eV": {"r²SCAN": [0.96, 1.81]}, "top_over_the_lowest_form_eV": {"r²SCAN": 3.73}}], "lowest_route_along_[1-10]": {"hops_in_a_repeat": 6, "repeat_A": {"[1-10]": 4.48, "[33-1]": 0.0}, "highest_hop": 3, "migration_barrier_eV": {"r²SCAN": 1.58, "PBEsol": 1.49, "RPBE": 1.41}}, "lowest_route_along_[33-1]": {"highest_hop": 5, "migration_barrier_eV": {"r²SCAN": 3.73, "PBEsol": 3.65, "RPBE": 3.34}}}, {"defect": "Si as an interstitial, or on a site beside an interstitial W atom", "searched": {"PET-MAD": {"starts": 232, "forms": 127, "paths": 661}, "r²SCAN": {"forms": 10, "paths": 4, "further_tops_looked_at": 12}}, "forms": [{"form": "A", "Si": {"height_A": 0.49, "neighbours_A": {"W": [2.5, 2.51, 2.54, 2.55, 2.55, 2.58, 2.68, 3.03]}, "next_atom_beyond_those_A": 3.5, "Voronoi_volume_A3": 15.5, "from_the_nearest_W_site_A": 1.65, "Bader_charge_e": -0.52}, "host_atoms_well_off_their_sites": 1, "over_the_lowest_form_eV": {"r²SCAN": 0.0}}, {"form": "B", "Si": {"height_A": 0.91, "neighbours_A": {"W": [2.37, 2.41, 2.49, 2.53, 2.55, 2.58, 2.61]}, "next_atom_beyond_those_A": 2.94, "Voronoi_volume_A3": 14.3, "from_the_nearest_W_site_A": 1.97, "Bader_charge_e": -0.51}, "over_the_lowest_form_eV": {"r²SCAN": 0.46}}, {"form": "C", "Si": {"height_A": 1.05, "neighbours_A": {"W": [2.62, 2.62, 2.64, 2.69, 2.73, 2.73, 2.96, 2.96, 2.96]}, "next_atom_beyond_those_A": 3.36, "Voronoi_volume_A3": 16.8, "from_the_nearest_W_site_A": 0.35, "Bader_charge_e": -0.49}, "W_atom_farthest_off_a_site": {"height_A": 0.51, "neighbours_A": {"W": [2.47, 2.6, 2.62, 2.63, 2.74, 2.77, 2.81]}, "next_atom_beyond_those_A": 3.14, "Voronoi_volume_A3": 16.6, "from_the_nearest_W_site_A": 1.35}, "Si_to_that_A": 4.18, "host_atoms_well_off_their_sites": 2, "over_the_lowest_form_eV": {"r²SCAN": 2.04}}], "lowest_form_over_the_lowest_state_of_Si_here_eV": {"r²SCAN": 0.45, "PBEsol": 0.37, "RPBE": 0.3}, "main_hops": [{"hop": 1, "between_forms": ["A", "B"], "atoms_that_move_A": [["Si", 3.37], ["W", 1.17]], "Si_at_the_top": {"height_A": 0.31, "neighbours_A": {"W": [2.29, 2.29, 2.52, 2.56]}, "next_atom_beyond_those_A": 2.84, "Voronoi_volume_A3": 15.4, "Bader_charge_e": -0.07}, "top_over_its_two_ends_eV": {"r²SCAN": [1.18, 0.71]}, "top_over_the_lowest_form_eV": {"r²SCAN": 1.18}}, {"hop": 2, "between_forms": ["B", "C"], "atoms_that_move_A": [["W", 2.62], ["W", 2.62], ["Si", 2.29], ["W", 1.42]], "Si_at_the_top": {"height_A": 0.86, "neighbours_A": {"W": [2.39, 2.44, 2.49, 2.58, 2.61, 2.65, 2.65, 2.82, 2.9]}, "next_atom_beyond_those_A": 3.22, "Voronoi_volume_A3": 14.3, "Bader_charge_e": -0.48}, "top_over_its_two_ends_eV": {"r²SCAN": [4.29, 2.71]}, "top_over_the_lowest_form_eV": {"r²SCAN": 4.75}}], "lowest_route_along_[1-10]": {"hops_in_a_repeat": 4, "repeat_A": {"[1-10]": 4.48, "[33-1]": 0.0}, "highest_hop": 1, "migration_barrier_eV": {"r²SCAN": 1.18, "PBEsol": 1.23, "RPBE": 1.18}}, "lowest_route_along_[33-1]": {"hops_in_a_repeat": 8, "repeat_A": {"[1-10]": 0.0, "[33-1]": 6.91}, "highest_hop": 2, "migration_barrier_eV": {"r²SCAN": 4.75, "PBEsol": 4.58, "RPBE": 4.33}}}], "result": {"in the perfect crystal": {"carried_in_r²SCAN_by": "Si in place of W, with one W vacancy", "activation_energy_eV": {"r²SCAN": 5.25, "PBEsol": 4.98, "RPBE": 4.69}}, "along [1-10]": {"carried_in_r²SCAN_by": "Si as an interstitial, or on a site beside an interstitial W atom", "activation_energy_eV": {"r²SCAN": 1.63, "PBEsol": 1.6, "RPBE": 1.48}}, "along [33-1]": {"carried_in_r²SCAN_by": "Si in place of W, with one W vacancy", "activation_energy_eV": {"r²SCAN": 4.67, "PBEsol": 4.56, "RPBE": 4.22}}, "segregation_energy_eV_negative_if_bound": {"r²SCAN": -2.26, "PBEsol": -2.06, "RPBE": -2.05}, "easiest_top_over_the_lowest_state_in_the_perfect_crystal_eV": {"r²SCAN": -0.63, "PBEsol": -0.47, "RPBE": -0.57}, "easiest_direction_less_the_perfect_crystal_eV": {"r²SCAN": -3.62, "PBEsol": -3.38, "RPBE": -3.21}, "agreement": "The methods agree on the sign. In r²SCAN, PBEsol and RPBE the activation energy is lower along the boundary. They span 0.41 eV, or 11% of the largest.", "with_the_segregation_energy_counted": {"about": "That difference plus the segregation energy is the change in the activation energy of the flux of Si, while it's dilute and in equilibrium with the perfect crystal. A strongly bound one soon fills its sites, and then gains less.", "easiest_direction_less_the_perfect_crystal_eV": {"r²SCAN": -5.88, "PBEsol": -5.45, "RPBE": -5.26}, "agreement": "The methods agree on the sign. In r²SCAN, PBEsol and RPBE that flux has a lower activation energy along the boundary. They span 0.62 eV, or 11% of the largest."}, "log10_rates": {"about": "The common logarithm of (kT/h) exp(−E/kT), per second, with that activation energy as E. The prefactor is assumed, and entropies and correlation are left out, so it may be off by a few powers of ten.", "at_100_C": {"easiest direction": {"r²SCAN": -9.1, "PBEsol": -8.7, "RPBE": -7.1, "spread": 2.0}, "perfect crystal": {"r²SCAN": -58.0, "PBEsol": -54.4, "RPBE": -50.5, "spread": 7.5}}, "at_400_C": {"easiest direction": {"r²SCAN": 0.9, "PBEsol": 1.2, "RPBE": 2.1, "spread": 1.2}, "perfect crystal": {"r²SCAN": -26.2, "PBEsol": -24.1, "RPBE": -22.0, "spread": 4.2}}}}, "structures": {"of": "Si as an interstitial, or on a site beside an interstitial W atom, at the boundary, relaxed in r²SCAN", "cell_A": [[4.4816, 6.9066, 0.0], [-4.4816, 6.9066, 0.0], [0.0, 0.0, 26.3751]], "boundary_at_z_A": 13.19, "symbols": "W W W W W W W W W W W W W W W W W W W W W W W W W W W W W W W W W W W W W W W W W W W W W W W W W W W W W W W W W W W W W W W W W W W W W W W W W W W W W W W W W W W W W W W W W W W W W W W W W W W W Si", "lowest_form_A": [[3.36, 4.74, 0.91], [1.12, 0.14, 1.13], [3.36, 2.19, 1.66], [3.36, 4.65, 24.53], [1.12, 2.42, 25.36], [3.36, 0.31, 25.9], [1.12, 5.02, 25.92], [3.36, 11.64, 0.91], [1.12, 7.05, 1.13], [3.36, 9.09, 1.66], [3.36, 11.56, 24.53], [1.12, 9.33, 25.36], [3.36, 7.21, 25.9], [1.12, 11.92, 25.92], [1.12, 4.36, 2.29], [3.36, 6.61, 2.74], [1.12, 1.85, 3.21], [3.36, 4.01, 3.8], [1.12, 6.22, 4.26], [3.36, 1.48, 4.78], [1.12, 3.66, 5.3], [3.36, 5.84, 5.81], [1.12, 1.12, 6.31], [3.36, 3.3, 6.83], [1.12, 5.48, 7.33], [3.37, 0.75, 7.86], [1.12, 2.93, 8.33], [3.36, 5.11, 8.89], [1.12, 0.36, 9.38], [3.36, 2.6, 9.85], [1.06, 4.77, 10.38], [3.38, 6.81, 10.97], [1.08, 2.2, 11.26], [4.36, 4.4, 12.68], [1.11, 6.64, 12.69], [3.33, 1.95, 12.69], [1.08, 2.19, 14.13], [3.38, 6.78, 14.41], [1.04, 4.75, 15.0], [3.36, 2.56, 15.53], [1.13, 0.32, 15.99], [3.36, 5.07, 16.48], [1.12, 2.89, 17.05], [3.36, 0.71, 17.51], [1.12, 5.44, 18.05], [3.36, 3.25, 18.55], [1.12, 1.07, 19.06], [3.36, 5.79, 19.57], [1.12, 3.6, 20.08], [3.36, 1.42, 20.61], [1.12, 6.15, 21.1], [3.36, 3.95, 21.59], [1.12, 1.78, 22.15], [3.36, 6.52, 22.64], [1.12, 4.3, 23.08], [3.36, 2.13, 23.74], [1.12, 0.01, 24.18], [1.12, 11.26, 2.29], [3.36, 13.52, 2.74], [1.12, 8.76, 3.21], [3.36, 10.92, 3.81], [1.12, 13.12, 4.26], [3.36, 8.39, 4.78], [1.12, 10.57, 5.3], [3.36, 12.75, 5.81], [1.12, 8.03, 6.31], [3.36, 10.2, 6.83], [1.12, 12.39, 7.33], [3.36, 7.65, 7.85], [1.12, 9.84, 8.33], [3.37, 12.02, 8.89], [1.13, 7.27, 9.39], [3.35, 9.47, 9.85], [1.2, 11.67, 10.42], [3.37, 13.79, 10.97], [1.13, 9.11, 11.29], [3.33, 11.33, 12.2], [1.16, 13.58, 12.69], [3.35, 8.72, 12.72], [1.12, 9.11, 14.1], [3.37, 13.74, 14.36], [1.19, 11.65, 14.95], [3.34, 9.45, 15.53], [1.12, 7.24, 15.98], [3.37, 11.99, 16.49], [1.12, 9.8, 17.05], [3.36, 7.61, 17.52], [1.12, 12.34, 18.04], [3.36, 10.15, 18.55], [1.12, 7.98, 19.06], [3.36, 12.7, 19.57], [1.12, 10.51, 20.08], [3.36, 8.33, 20.61], [1.12, 13.06, 21.1], [3.36, 10.86, 21.59], [1.12, 8.68, 22.15], [3.36, 13.43, 22.64], [1.12, 11.2, 23.08], [3.36, 9.03, 23.74], [1.12, 6.92, 24.18], [1.83, 4.16, 12.7]], "top_of_the_easiest_route_A": [[3.36, 4.74, 0.91], [1.12, 0.14, 1.13], [3.36, 2.19, 1.66], [3.36, 4.65, 24.53], [1.12, 2.42, 25.36], [3.36, 0.31, 25.9], [1.12, 5.02, 25.92], [3.36, 11.64, 0.91], [1.12, 7.05, 1.13], [3.36, 9.09, 1.66], [3.36, 11.56, 24.53], [1.12, 9.33, 25.36], [3.36, 7.21, 25.9], [1.12, 11.92, 25.92], [1.1, 4.37, 2.3], [3.34, 6.63, 2.73], [1.09, 1.87, 3.21], [3.32, 4.04, 3.8], [1.08, 6.25, 4.26], [3.31, 1.52, 4.78], [1.06, 3.71, 5.3], [3.29, 5.89, 5.8], [1.05, 1.17, 6.31], [3.28, 3.35, 6.82], [1.03, 5.54, 7.35], [3.27, 0.82, 7.84], [1.02, 3.01, 8.34], [3.24, 5.19, 8.88], [1.01, 0.47, 9.39], [3.26, 2.66, 9.85], [1.01, 4.84, 10.48], [3.27, 6.96, 10.97], [1.04, 2.32, 11.33], [3.27, 4.51, 12.11], [1.07, 6.61, 12.64], [3.35, 1.92, 12.75], [1.2, 2.06, 14.17], [3.41, 6.74, 14.3], [1.48, 4.7, 15.11], [3.47, 2.46, 15.57], [1.22, 0.21, 15.97], [3.55, 5.01, 16.53], [1.23, 2.82, 17.09], [3.45, 0.62, 17.52], [1.22, 5.38, 18.06], [3.46, 3.18, 18.58], [1.2, 1.0, 19.07], [3.44, 5.74, 19.58], [1.19, 3.55, 20.09], [3.42, 1.37, 20.61], [1.18, 6.11, 21.11], [3.41, 3.91, 21.6], [1.16, 1.75, 22.15], [3.4, 6.5, 22.64], [1.15, 4.27, 23.09], [3.39, 2.11, 23.74], [1.14, -0.0, 24.18], [1.1, 11.28, 2.3], [3.34, 13.53, 2.73], [1.09, 8.78, 3.21], [3.32, 10.95, 3.8], [1.07, 13.16, 4.26], [3.31, 8.43, 4.78], [1.06, 10.61, 5.3], [3.29, 12.8, 5.8], [1.05, 8.07, 6.3], [3.28, 10.26, 6.82], [1.03, 12.45, 7.33], [3.27, 7.72, 7.85], [1.02, 9.9, 8.32], [3.25, 12.1, 8.86], [1.02, 7.35, 9.39], [3.26, 9.56, 9.82], [0.9, 11.75, 10.37], [3.25, 13.91, 10.9], [1.03, 9.2, 11.3], [2.93, 11.48, 11.82], [1.08, 13.55, 12.67], [3.32, 8.88, 12.73], [1.14, 8.99, 14.13], [3.43, 13.59, 14.31], [1.22, 11.57, 14.85], [3.45, 9.36, 15.57], [1.22, 7.17, 16.01], [3.47, 11.89, 16.46], [1.22, 9.74, 17.05], [3.46, 7.55, 17.52], [1.23, 12.27, 18.04], [3.45, 10.1, 18.56], [1.2, 7.92, 19.07], [3.44, 12.64, 19.57], [1.19, 10.46, 20.09], [3.42, 8.29, 20.61], [1.18, 13.02, 21.11], [3.41, 10.82, 21.6], [1.16, 8.65, 22.15], [3.4, 13.4, 22.64], [1.15, 11.18, 23.09], [3.39, 9.02, 23.74], [1.14, 6.9, 24.18], [-0.05, 4.15, 13.49]]}, "notes_on_the_results": {"doubts": ["For Si as an interstitial, or on a site beside an interstitial W atom, at the boundary: its highest hop along [33-1] moves 4 atoms at once, by 8.9 Å in all, in a cell only 8.2 Å wide, so its barrier may depend on that width."]}, "run_times": ["search for forms and paths on the learned potential PET-MAD, 23 runs (99 to 129 atoms): 2 to 1,376 s each on 8 vCPUs (AMD EPYC, Intel Xeon).", "search for forms and paths on the learned potential PET-MAD, 2 runs (99 to 101 atoms): 2,394 to 4,609 s each on 16 vCPUs (AMD EPYC).", "force constants on the learned potential PET-MAD, from which DFT's optimiser starts, 21 runs (99 to 101 atoms): 22 to 176 s each on 8 vCPUs (AMD EPYC, Intel Xeon).", "r²SCAN relaxations of forms, paths and saddles in the DFT code, 26 runs (99 to 101 atoms): 10 to 138 s each on one H100.", "r²SCAN single point, with a search for lower electronic states, in the DFT code, 20 runs (99 to 101 atoms): 516 to 1,005 s each on 8 vCPUs (AMD EPYC 9755, Intel Xeon).", "PBEsol stresses of the perfect crystal, for its lattice, in the DFT code (1 atoms): 4 s on 16 vCPUs (AMD EPYC).", "PBEsol single point, with a search for lower electronic states, in the DFT code, 10 runs (99 to 101 atoms): 403 to 489 s each on 8 vCPUs (AMD EPYC 9755, Intel Xeon).", "RPBE stresses of the perfect crystal, for its lattice, in the DFT code (1 atoms): 5 s on 16 vCPUs (AMD EPYC).", "RPBE single point, with a search for lower electronic states, in the DFT code, 10 runs (99 to 101 atoms): 450 to 720 s each on 8 vCPUs (AMD EPYC 9755, Intel Xeon).", "r²SCAN relaxations of forms, paths and saddles in the DFT code, 6 runs (101 to 128 atoms): 395 to 3,776 s each on 8 vCPUs (AMD EPYC 9755, Intel Xeon).", "r²SCAN single point, with a search for lower electronic states, in the DFT code, 5 runs (127 to 128 atoms): 30 to 52 s each on one H100.", "PBEsol single point, with a search for lower electronic states, in the DFT code, 3 runs (127 to 128 atoms): 13 to 23 s each on one H100.", "RPBE single point, with a search for lower electronic states, in the DFT code, 3 runs (127 to 128 atoms): 16 to 19 s each on one H100.", "r²SCAN single point, with a search for lower electronic states, in the DFT code (128 atoms): 241 s on 16 vCPUs (AMD EPYC).", "PBEsol single point, with a search for lower electronic states, in the DFT code (128 atoms): 88 s on 16 vCPUs (AMD EPYC).", "RPBE single point, with a search for lower electronic states, in the DFT code (128 atoms): 81 s on 16 vCPUs (AMD EPYC)."]}